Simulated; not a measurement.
{"series": "Reactions with BH3 in the gas: exchange of ligands, by its B–H, at a precursor's CH2CHCH2", "what_changes": "the precursor, which may be a fragment of one or the product of its earlier exchanges, and may never have been made", "about": "These values are gathered from the members' own records, and the series may have further members that aren't given here. A pair of members is compared in the methods that have both. The methods disagree on it if two put it in opposite orders, each by more than any stated margin, and it's otherwise too close to tell if one is within that margin. Signs are counted likewise. A percentage is null where the mean size is within the margin. Agreement between methods doesn't show that they're right.", "quantities": [{"quantity": "the reaction's enthalpy at 298 K, in kJ/mol", "methods_and_checks": ["Single points in def2-TZVPD in PySCF, on ωB97X-D3(BJ) structures (or in a few cases ωB97X-V's) that the learned potential OrbMol-v2 proposed, with harmonic thermal terms. Each is one reaction of free molecules in the gas, which was listed by rule, and the pair may react faster in another way. Against measurements on small molecules, ωB97M-V missed three of our five marks. Its reaction enthalpies are off by 7 kJ/mol on average (8%) in 27 cases with no transition metal, which passed, and by 20 (24%) in 14 with one, which missed. Its 16 rates of abstraction are off threefold on average, which passed. Its 12 other rates are off twentyfold, and their changes between like cases by 106%, which missed. The worst are its only two of transition metals: Ti(NMe2)4 with NH3 is ten million times too slow, for no known reason, and Fe(CO)4 with H2, which changes spin, 20,000 times too fast. Its 20 activation energies are off by 7 kJ/mol (42%), which missed. In that order CCSD(T), which lacks that Ti case, is off by 6%, 16%, elevenfold, eightfold and 21%. Four more cases have no calculated rate. Nearly all the rates are of silanes and germanes, and none is of Mo, W, Ru, Rh or Ir, nor of an exchange between centres, a silylation, an addition to an oxo or a transfer of O."], "members": [{"member": "Co(CH2CHCH2)(CO)3 + BH3 → CoH(CO)3 + BH2CH2CHCH2", "note": "Its own record has doubts.", "ωB97M-V": 45.0, "PW6B95-D3(BJ)": 38.1, "PBE0-D3(BJ)": 41.1, "r²SCAN-D4": 70.6}, {"member": "Ir(CH2CHCH2)(CO)3 + BH3 → IrH(CO)3 + BH2CH2CHCH2", "note": "Its own record has doubts.", "ωB97M-V": -6.9, "PW6B95-D3(BJ)": -16.5, "PBE0-D3(BJ)": -9.3, "r²SCAN-D4": -7.9}, {"member": "Mo(CH2CHCH2)4 + BH3 → MoH(CH2CHCH2)3 + BH2CH2CHCH2", "note": "Its own record has doubts.", "ωB97M-V": 21.8, "PW6B95-D3(BJ)": 30.1, "PBE0-D3(BJ)": 11.4, "r²SCAN-D4": 10.2}, {"member": "Mo(CH2CHCH2)Cp(CO)2 + BH3 → MoHCp(CO)2 + BH2CH2CHCH2 (Cp is cyclopentadienyl, C5H5)", "ωB97M-V": 124.1, "PW6B95-D3(BJ)": 124.3, "PBE0-D3(BJ)": 126.0, "r²SCAN-D4": 126.1}, {"member": "Ni(CH2CHCH2)2 + BH3 → NiH(CH2CHCH2) + BH2CH2CHCH2", "note": "Its own record has doubts.", "ωB97M-V": 112.9, "PW6B95-D3(BJ)": 116.4, "PBE0-D3(BJ)": 115.4, "r²SCAN-D4": 134.1}, {"member": "Ni(CH2CHCH2)Cp + BH3 → NiHCp + BH2CH2CHCH2 (Cp is cyclopentadienyl, C5H5) (NiHCp as a triplet)", "note": "Its own record has doubts.", "ωB97M-V": 72.7, "PW6B95-D3(BJ)": 72.5, "PBE0-D3(BJ)": 67.4, "r²SCAN-D4": 112.5}, {"member": "Pt(CH2CHCH2)2 + BH3 → PtH(CH2CHCH2) + BH2CH2CHCH2", "ωB97M-V": 85.9, "PW6B95-D3(BJ)": 81.4, "PBE0-D3(BJ)": 83.5, "r²SCAN-D4": 83.3}, {"member": "Rh(CH2CHCH2)(CO)2 + BH3 → RhH(CO)2 + BH2CH2CHCH2", "note": "Its own record has doubts.", "ωB97M-V": 90.9, "PW6B95-D3(BJ)": 89.3, "PBE0-D3(BJ)": 89.7, "r²SCAN-D4": 101.4}, {"member": "Rh(CH2CHCH2)3 + BH3 → RhH(CH2CHCH2)2 + BH2CH2CHCH2", "note": "Its own record has doubts.", "ωB97M-V": 3.9, "PW6B95-D3(BJ)": 0.4, "PBE0-D3(BJ)": -4.1, "r²SCAN-D4": 0.7}, {"member": "Ru(CH2CHCH2)2(cod) + BH3 → RuH(CH2CHCH2)(cod) + BH2CH2CHCH2 (cod is 1,5-cyclooctadiene, C8H12)", "note": "Its own record has doubts.", "ωB97M-V": 52.3, "PW6B95-D3(BJ)": 49.7, "PBE0-D3(BJ)": 37.8, "r²SCAN-D4": 38.6}], "agreement": {"margin": 4.0, "all methods": {"on_each_member's_sign": {"agree": 9, "disagree": 0, "too_close_to_tell": 1}, "on_each_pair's_order": {"agree": 41, "disagree": 4}}, "PW6B95-D3(BJ) against ωB97M-V": {"on_each_member's_sign": {"agree": 9, "disagree": 0, "too_close_to_tell": 1}, "on_each_pair's_order": {"agree": 45, "disagree": 0}, "mean_difference": -1.69, "mean_absolute_difference_as_percent_of_the_mean_size": 6.6, "mean_absolute_difference_in_changes_between_members_as_percent_of_their_mean_size": 11.0}, "PBE0-D3(BJ) against ωB97M-V": {"on_each_member's_sign": {"agree": 9, "disagree": 0, "too_close_to_tell": 1}, "on_each_pair's_order": {"agree": 44, "disagree": 0, "too_close_to_tell": 1}, "mean_difference": -4.37, "mean_absolute_difference_as_percent_of_the_mean_size": 8.5, "mean_absolute_difference_in_changes_between_members_as_percent_of_their_mean_size": 11.7}, "r²SCAN-D4 against ωB97M-V": {"on_each_member's_sign": {"agree": 9, "disagree": 0, "too_close_to_tell": 1}, "on_each_pair's_order": {"agree": 41, "disagree": 4}, "mean_difference": 6.7, "mean_absolute_difference_as_percent_of_the_mean_size": 21.3, "mean_absolute_difference_in_changes_between_members_as_percent_of_their_mean_size": 37.3}}}, {"quantity": "the enthalpy of the fastest path's highest saddle over the free reactants at 298 K, in kJ/mol", "methods_and_checks": ["Single points in def2-TZVPD in PySCF, on ωB97X-D3(BJ) structures (or in a few cases ωB97X-V's) that the learned potential OrbMol-v2 proposed, with harmonic thermal terms. Each is one reaction of free molecules in the gas, which was listed by rule, and the pair may react faster in another way. Against measurements on small molecules, ωB97M-V missed three of our five marks. Its reaction enthalpies are off by 7 kJ/mol on average (8%) in 27 cases with no transition metal, which passed, and by 20 (24%) in 14 with one, which missed. Its 16 rates of abstraction are off threefold on average, which passed. Its 12 other rates are off twentyfold, and their changes between like cases by 106%, which missed. The worst are its only two of transition metals: Ti(NMe2)4 with NH3 is ten million times too slow, for no known reason, and Fe(CO)4 with H2, which changes spin, 20,000 times too fast. Its 20 activation energies are off by 7 kJ/mol (42%), which missed. In that order CCSD(T), which lacks that Ti case, is off by 6%, 16%, elevenfold, eightfold and 21%. Four more cases have no calculated rate. Nearly all the rates are of silanes and germanes, and none is of Mo, W, Ru, Rh or Ir, nor of an exchange between centres, a silylation, an addition to an oxo or a transfer of O."], "members": [{"member": "Co(CH2CHCH2)(CO)3 + BH3 → CoH(CO)3 + BH2CH2CHCH2", "note": "Its own record has doubts.", "ωB97M-V": 42.9, "PW6B95-D3(BJ)": 38.9, "PBE0-D3(BJ)": 37.9, "r²SCAN-D4": 52.6}, {"member": "Ir(CH2CHCH2)(CO)3 + BH3 → IrH(CO)3 + BH2CH2CHCH2", "note": "Its own record has doubts.", "ωB97M-V": 36.4, "PW6B95-D3(BJ)": 26.5, "PBE0-D3(BJ)": 30.3, "r²SCAN-D4": 27.5}, {"member": "Mo(CH2CHCH2)4 + BH3 → MoH(CH2CHCH2)3 + BH2CH2CHCH2", "note": "Its own record has doubts.", "ωB97M-V": 45.1, "PW6B95-D3(BJ)": 42.8, "PBE0-D3(BJ)": 34.2, "r²SCAN-D4": 37.2}, {"member": "Mo(CH2CHCH2)Cp(CO)2 + BH3 → MoHCp(CO)2 + BH2CH2CHCH2 (Cp is cyclopentadienyl, C5H5)", "ωB97M-V": 40.5, "PW6B95-D3(BJ)": 35.5, "PBE0-D3(BJ)": 32.6, "r²SCAN-D4": 34.7}, {"member": "Pt(CH2CHCH2)2 + BH3 → PtH(CH2CHCH2) + BH2CH2CHCH2", "ωB97M-V": 8.0, "PW6B95-D3(BJ)": 2.1, "PBE0-D3(BJ)": -5.4, "r²SCAN-D4": -4.0}, {"member": "Rh(CH2CHCH2)(CO)2 + BH3 → RhH(CO)2 + BH2CH2CHCH2", "note": "Its own record has doubts.", "ωB97M-V": -13.9, "PW6B95-D3(BJ)": -14.4, "PBE0-D3(BJ)": -21.0, "r²SCAN-D4": -25.7}, {"member": "Rh(CH2CHCH2)3 + BH3 → RhH(CH2CHCH2)2 + BH2CH2CHCH2", "note": "Its own record has doubts.", "ωB97M-V": 8.7, "PW6B95-D3(BJ)": -1.0, "PBE0-D3(BJ)": -1.9, "r²SCAN-D4": -1.6}, {"member": "Ru(CH2CHCH2)2(cod) + BH3 → RuH(CH2CHCH2)(cod) + BH2CH2CHCH2 (cod is 1,5-cyclooctadiene, C8H12)", "note": "Its own record has doubts.", "ωB97M-V": 41.1, "PW6B95-D3(BJ)": 31.1, "PBE0-D3(BJ)": 30.2, "r²SCAN-D4": 33.9}], "agreement": {"margin": 4.0, "all methods": {"on_each_member's_sign": {"agree": 6, "disagree": 1, "too_close_to_tell": 1}, "on_each_pair's_order": {"agree": 18, "disagree": 0, "too_close_to_tell": 10}}, "PW6B95-D3(BJ) against ωB97M-V": {"on_each_member's_sign": {"agree": 6, "disagree": 0, "too_close_to_tell": 2}, "on_each_pair's_order": {"agree": 22, "disagree": 0, "too_close_to_tell": 6}, "mean_difference": -5.91, "mean_absolute_difference_as_percent_of_the_mean_size": 20.0, "mean_absolute_difference_in_changes_between_members_as_percent_of_their_mean_size": 17.8}, "PBE0-D3(BJ) against ωB97M-V": {"on_each_member's_sign": {"agree": 6, "disagree": 1, "too_close_to_tell": 1}, "on_each_pair's_order": {"agree": 18, "disagree": 0, "too_close_to_tell": 10}, "mean_difference": -8.99, "mean_absolute_difference_as_percent_of_the_mean_size": 30.4, "mean_absolute_difference_in_changes_between_members_as_percent_of_their_mean_size": 14.1}, "r²SCAN-D4 against ωB97M-V": {"on_each_member's_sign": {"agree": 6, "disagree": 0, "too_close_to_tell": 2}, "on_each_pair's_order": {"agree": 21, "disagree": 0, "too_close_to_tell": 7}, "mean_difference": -6.77, "mean_absolute_difference_as_percent_of_the_mean_size": 31.1, "mean_absolute_difference_in_changes_between_members_as_percent_of_their_mean_size": 27.9}}}]}